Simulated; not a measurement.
{"formula": "Na6RaO4", "space_group": "P4_2/nmc", "property": "Bader charges", "method": {"name": "r²SCAN, with Bader's analysis of the density", "program": "our DFT code", "known_error": "In our tests on over 100 crystals, our DFT code's and VASP's mean charges of an element differed by 0.01 e in the median, and by about 0.3 e at most, in perchlorates, where our DFT code's match a calculation with all the electrons."}, "notes": ["A Bader charge is not an oxidation state: in a salt it's usually smaller, and in an alloy it also counts how the atoms share the space.", "Our own script averages the atoms' charges, and gives any maximum of the density on a bond between two like atoms of a non-metal or metalloid to those atoms.", "The values leave out spin–orbit coupling.", "The remaining notes are on the crystal's structure and ground state.", "Nearly all the compounds of Ra from which the hull is built are copies of like elements' compounds, so a missing competing phase is likelier than usual.", "The gap in r²SCAN is typically 20 to 30% too narrow, by our tests."], "values": {"mean_charges_e": {"Na": 0.83, "Ra": 1.4, "O": -1.59}, "mean_basin_volumes_Å3": {"Na": 9.6, "Ra": 34.0, "O": 23.6}}, "structure": {"origin_choice": 2, "cell": {"a": 8.109, "c": 5.656}, "sites": [["Na", "4d", 0.25, 0.25, 0.2417], ["Na", "8f", 0.537, 0.463, 0.25], ["Ra", "2a", 0.75, 0.25, 0.75], ["O", "8g", 0.25, 0.0216, 0.4922]], "relaxed_in": "r²SCAN", "starting_structure": "a guess, made by putting other elements into another crystal's structure, with its cell estimated from like compounds, by learned potentials and a fit to DFT's volumes"}, "ground_state": {"method": "r²SCAN", "program": "our DFT code", "energy_above_hull_meV_per_atom": 44, "magnetic_order": "none"}, "run_times": {"this_property": ["Our DFT code, r²SCAN single point with Bader charges (22 atoms, 175 k-points): 47 s on 4 vCPUs (Intel Xeon)."]}}